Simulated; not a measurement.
{"formula": "Fr3LaSb2O6", "space_group": "P-3m1", "property": "effective masses", "method": {"name": "r²SCAN without spin–orbit coupling or phonons, as the bare bands' conductivity masses, averaged over each edge's carriers at 300 K", "program": "The DFT code and BoltzTraP2 26.3.1", "known_error": "In our tests against HSE06 with spin–orbit coupling, r²SCAN's mean masses were 8% off for the electrons of 12 semiconductors and 13% off for the holes of nine, which were mostly too light."}, "notes": ["A carrier's mass is the harmonic mean over directions.", "The distance to the next band is the least at one k-point, among the states within 0.1 eV of the edge.", "The remaining notes are on the crystal's structure and ground state.", "Nearly all the compounds of Fr from which the hull is built are copies of like elements' compounds, so a missing competing phase is likelier than usual.", "The gap in r²SCAN is typically 20 to 30% too narrow, by our tests."], "caution": "Some of these results are doubtful; see the notes after them.", "structure": {"cell": {"a": 6.466, "c": 8.125}, "sites": [["Fr", "1a", 0, 0, 0], ["Fr", "2d", "1/3", "2/3", 0.3241], ["La", "1b", 0, 0, 0.5], ["Sb", "2d", "1/3", "2/3", 0.7812], ["O", "6i", 0.179, 0.821, 0.6708]], "relaxed_in": "r²SCAN", "starting_structure": "a guess, made by putting other elements into another crystal's structure, with its cell estimated from like compounds, by learned potentials and a fit to DFT's volumes"}, "values": {"electron_mass_mₑ": 2.1, "electron_masses_by_direction_mₑ": {"in the ab plane": 1.4, "along c": 24}, "electron_density_of_states_mass_mₑ": 6.8, "effective_density_of_conduction_states_at_300_K_per_cm3": 4.4e+20, "conduction_bottom_at": "K", "distance_to_the_next_conduction_band_eV": 0.0, "hole_mass_mₑ": 1.7, "hole_masses_by_direction_mₑ": {"in the ab plane": 2.2, "along c": 1.1}, "hole_density_of_states_mass_mₑ": 4.3, "effective_density_of_valence_states_at_300_K_per_cm3": 2.2e+20, "valence_top_at": "L", "distance_to_the_next_valence_band_eV": 0.2}, "ground_state": {"method": "r²SCAN", "program": "dft", "energy_above_hull_meV_per_atom": 0, "magnetic_order": "none"}, "notes_on_the_results": {"notes": ["HSE06 puts the valence top at Γ, so the holes' masses may differ from these."]}, "run_times": {"this_property": ["r²SCAN single point with band energies (12 atoms, 36 k-points, bands at 31 k-points): 17 s on 4 vCPUs (Intel Xeon).", "r²SCAN single point with band energies, 4 runs (12 atoms, 36 k-points): from 16 s to 44 s (both of those: bands at 320 k-points) on 16 vCPUs, summing to 2.0 min.", "BoltzTraP2, band interpolation and Boltzmann transport (12 atoms, 4 bands, 465 irreducible k-points): 4 s on 4 vCPUs (AMD EPYC).", "Together these used 33 vCPU-minutes."]}}